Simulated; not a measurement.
{"formula": "CuCo4GaS8", "space_group": "F-43m", "property": "effective masses", "method": {"name": "r²SCAN without spin–orbit coupling or phonons, as the bare bands' conductivity masses, averaged over each edge's carriers at 300 K", "program": "The DFT code and BoltzTraP2 26.3.1"}, "notes": ["The distance to the next band is the least at one k-point, among the states within 0.1 eV of the edge.", "Coordinates of k are in the reciprocal axes of the conventional cell.", "The remaining notes are on the crystal's structure and ground state.", "r²SCAN puts Cu's and Ag's filled d levels too high, so such a compound's gap is typically 0.6 to 1.1 eV too narrow, and can close."], "caution": "Some of these results are doubtful; see the notes after them.", "structure": {"cell": {"a": 9.534}, "sites": [["Cu", "4a", 0, 0, 0], ["Co", "16e", 0.6277, 0.6277, 0.6277], ["Ga", "4c", 0.25, 0.25, 0.25], ["S", "16e", 0.3886, 0.3886, 0.3886], ["S", "16e", 0.8615, 0.8615, 0.8615]], "relaxed_in": "r²SCAN", "starting_structure": "a guess, made by putting other elements into another crystal's structure, and relaxing or resizing it with learned potentials"}, "values": {"electron_mass_mₑ": 0.95, "electron_density_of_states_mass_mₑ": 4.2, "effective_density_of_conduction_states_at_300_K_per_cm3": 2.2e+20, "conduction_bottom_at": "near k = (0.99, 0.1, 0.1)", "distance_to_the_next_conduction_band_eV": 0.0, "hole_mass_mₑ": 4.0, "hole_density_of_states_mass_mₑ": 17, "effective_density_of_valence_states_at_300_K_per_cm3": 1.8e+21, "valence_top_at": "near k = (0.25, 0.25, 0)", "distance_to_the_next_valence_band_eV": 0.0}, "ground_state": {"method": "r²SCAN", "program": "dft", "energy_above_hull_meV_per_atom": 0, "magnetic_order": "none"}, "notes_on_the_results": {"notes": ["HSE06 puts the valence top at Γ, so the holes' masses may differ from these.", "The gap of these bands, 0.90 eV, is well under HSE06's with spin–orbit coupling, 1.57, but HSE06 can overstate the gaps of such compounds, so either may be the nearer."], "on_the_method": {"known_error": "We have no test on bands as narrow as its holes', whose masses depend strongly on the functional, and whose real carriers often hop as small polarons."}}, "run_times": {"this_property": ["r²SCAN single point with band energies, 2 runs (14 atoms, 5×5×5 k-mesh): 10 s (bands at 2 k-points) and 15 s (bands at 16 k-points) on 4 vCPUs (AMD EPYC).", "r²SCAN single point with band energies, 5 runs (14 atoms, 5×5×5 k-mesh): from 13 s (bands at 70 k-points) to 34 s (bands at 320 k-points) on 16 vCPUs (AMD EPYC), summing to 1.9 min.", "BoltzTraP2, band interpolation and Boltzmann transport (14 atoms, 9 bands, 382 irreducible k-points): 11 s on 4 vCPUs (AMD EPYC).", "Together these used 32 vCPU-minutes."]}}